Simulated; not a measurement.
{"formula": "MnTa2S5", "space_group": "Cmcm", "property": "Bader charges", "method": {"name": "r²SCAN+rVV10, with Bader's analysis of the density", "program": "our DFT code", "known_error": "In our tests on over 100 crystals, our DFT code's and VASP's mean charges of an element differed by 0.01 e in the median, and by about 0.3 e at most, in perchlorates, where our DFT code's match a calculation with all the electrons."}, "notes": ["Sites are numbered by element in the order of the structure's list, and are given only where an element's atoms differ by 0.05 e or more.", "A Bader charge is not an oxidation state: in a salt it's usually smaller, and in an alloy it also counts how the atoms share the space.", "Our own script averages the atoms' charges, and gives any maximum of the density on a bond between two like atoms of a non-metal or metalloid to those atoms.", "Electrons between the atoms, as in an electride, count as an atom's unless the density has a maximum there.", "The values leave out spin–orbit coupling.", "The remaining notes are on the crystal's structure and ground state.", "r²SCAN+rVV10 can give a metal moments that are too large, or that the real one lacks, and can choose the wrong order."], "caution": "The crystal's structure or ground state is in some doubt; see the notes after the results.", "structure": {"cell": {"a": 3.416, "b": 12.658, "c": 15.209}, "sites": [["Mn", "4c", 0, 0.1616, 0.25], ["Ta", "8f", 0, 0.2883, 0.6016], ["S", "4c", 0, 0.7854, 0.25], ["S", "8f", 0, 0.0738, 0.12], ["S", "8f", 0, 0.3437, 0.0578]], "relaxed_in": "r²SCAN+rVV10", "starting_structure": "a guess, made by putting other elements into another crystal's structure, and relaxing or resizing it with learned potentials"}, "values": {"mean_charges_e": {"Mn": 0.87, "Ta": 1.99, "S": -0.97}, "charges_of_unlike_sites_e": {"S1": -1.04, "S2": -0.93, "S3": -0.97}, "mean_basin_volumes_Å3": {"Mn": 12.0, "Ta": 12.1, "S": 25.3}}, "ground_state": {"method": "r²SCAN+rVV10", "program": "our DFT code", "energy_above_hull_meV_per_atom": 132, "magnetic_order": "antiferromagnetic"}, "notes_on_the_results": {"notes": ["The remaining notes are on the crystal's structure and ground state.", "Against the structure on which the magnetic orders were first compared, the lowest one's relaxation shifts atoms by up to 0.11 Å.", "The ground state's bands, in r²SCAN+rVV10, touch or overlap only slightly, and that functional can close a real gap."]}, "run_times": {"this_property": ["Our DFT code, r²SCAN+rVV10 single point with Bader charges (32 atoms, 144 k-points, spin-polarised): 2.5 min on 16 vCPUs (AMD EPYC)."]}}